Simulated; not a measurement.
{"series": "Adsorption of compounds of Ti on bare β-Ga₂O₃(010)", "what_changes": "the ligands", "about": "These values are gathered from the members' own records, and the series may have further members that aren't given here. A pair of members is compared in the methods that have both. The methods disagree on it if two put it in opposite orders, each by more than any stated margin, and it's otherwise too close to tell if one is within that margin. Signs are counted likewise. A percentage is null where the mean size is within the margin. Agreement between methods doesn't show that they're right.", "quantities": [{"quantity": "adsorption energy, in eV", "methods_and_checks": ["Plane-wave PAW DFT, with one adsorbate in a periodic slab's cell. A learned potential proposed the poses, r²SCAN+rVV10 relaxed the best, and the other functionals took its lowest structure, which they relaxed again on metals and left as it was elsewhere, so another form may be lower in them. Each value is for the lowest structure found in which the adsorbate stays whole, counted from the clean slab and the free adsorbate, and is negative for binding. A member that reacted in every start, or in effect in its lowest structure, is missing. Reactions weren't searched for and no barrier was calculated, so a member with no remark on a lower product may be only metastable too. Members can also differ in their cell, as each one's coverage shows, and unlike surfaces in their slab's thickness and in how fully they're ended."], "members": [{"member": "TiCl4", "note": "0.7 per nm²; Ti bonded to the surface's O at 1.93 Å, with 2 Ti–Cl bonds much stretched, with 1 Ga–O bond of the slab opened; counted from a metastable form of the clean slab; its class is unchecked against measurements; its own record has a doubt", "r²SCAN+rVV10": -3.4, "rev-vdW-DF2": -2.91, "RPBE-D3": -2.73, "HSE06-D3": -3.58, "ωB97M-V": -3.47}, {"member": "Ti(NMe2)4", "note": "0.7 per nm²; Ti bonded to the surface's O at 2.03 Å, with 1 Ti–N bond much stretched, with 3 Ga–O bonds of the slab opened; counted from a metastable form of the clean slab; its class is unchecked against measurements; its own record has a doubt", "r²SCAN+rVV10": -4.92, "rev-vdW-DF2": -4.35, "RPBE-D3": -4.3, "HSE06-D3": -4.99, "ωB97M-V": -5.08}, {"member": "Ti(OiPr)4", "note": "0.5 per nm²; Ti bonded to the surface's O at 1.98 Å; counted from a metastable form of the clean slab; its class is unchecked against measurements", "r²SCAN+rVV10": -4.93, "rev-vdW-DF2": -4.04, "RPBE-D3": -3.65, "HSE06-D3": -4.84, "ωB97M-V": -5.05}], "agreement": {"margin": 0.05, "all methods": {"on_each_member's_sign": {"agree": 3, "disagree": 0}, "on_each_pair's_order": {"agree": 2, "disagree": 0, "too_close_to_tell": 1}}, "rev-vdW-DF2 against r²SCAN+rVV10": {"on_each_member's_sign": {"agree": 3, "disagree": 0}, "on_each_pair's_order": {"agree": 2, "disagree": 0, "too_close_to_tell": 1}, "mean_difference": 0.65, "mean_absolute_difference_as_percent_of_the_mean_size": 14.7, "mean_absolute_difference_in_changes_between_members_as_percent_of_their_mean_size": 26.1}, "RPBE-D3 against r²SCAN+rVV10": {"on_each_member's_sign": {"agree": 3, "disagree": 0}, "on_each_pair's_order": {"agree": 2, "disagree": 0, "too_close_to_tell": 1}, "mean_difference": 0.857, "mean_absolute_difference_as_percent_of_the_mean_size": 19.4, "mean_absolute_difference_in_changes_between_members_as_percent_of_their_mean_size": 43.1}, "HSE06-D3 against r²SCAN+rVV10": {"on_each_member's_sign": {"agree": 3, "disagree": 0}, "on_each_pair's_order": {"agree": 2, "disagree": 0, "too_close_to_tell": 1}, "mean_difference": -0.0533, "mean_absolute_difference_as_percent_of_the_mean_size": 2.6, "mean_absolute_difference_in_changes_between_members_as_percent_of_their_mean_size": 17.6}, "ωB97M-V against r²SCAN+rVV10": {"on_each_member's_sign": {"agree": 3, "disagree": 0}, "on_each_pair's_order": {"agree": 2, "disagree": 0, "too_close_to_tell": 1}, "mean_difference": -0.117, "mean_absolute_difference_as_percent_of_the_mean_size": 2.6, "mean_absolute_difference_in_changes_between_members_as_percent_of_their_mean_size": 5.9}}}]}